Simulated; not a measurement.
{"property": "segregation of a dopant, solute or vacancy to a planar fault", "host": "Si", "host_structure": "diamond-cubic", "fault": "coherent twin boundary on (1 1 1)", "guest": "interstitial Li, at a charge of +1", "series": ["Interstitials at the coherent twin boundary on (1 1 1) in diamond-cubic Si"], "definition": "A segregation energy is that of the cell with the guest at a site, less that with it at the reference, 9.0 Å from the fault's middle. A negative one means that the fault binds the guest. The cell has a uniform background of opposite charge, and no free carriers. The record is for this charge alone, which needn't be the stable one.", "method": "r²SCAN in VASP 6.6.1, with plane waves and PAW, in a fixed periodic cell of 288 sites, in which the faults lie 19 Å apart and the guest 13.3 Å from its images. The learned potential PET-MAD, which knows no charge, relaxed 18 starts, in the empty spheres and bonds near the fault and far from it. r²SCAN relaxed every atom from 12 starts, among them the potential's lowest forms, shaken and without symmetry. It took the PAW files Si and Li_sv, and our own optimiser moved the atoms. Any Bader charges are critic2's, on VASP's grid, and any moments are within the PAW spheres. The plane waves had a cutoff of 520 eV, with Gaussian smearing of 0.01 eV, and energies are taken to zero width. The k-mesh was 2×2×1, shifted off Γ. Each final structure was run with and without spin, unless it had closed shells and a gap of over 0.4 eV, and the lower state kept. HSE06 and PBEsol repeated the main sites as single points on r²SCAN's structures, at 520 and 520 eV. The structures were scaled by 0.999 for PBEsol, which brings the pure host to that functional's own volume. HSE06 began from r²SCAN's spin, at the one k-point (¼, ¼, ¼) and with a coarser grid for the orbitals, and its energies add r²SCAN's change from those to its own mesh and grid. There is no spin–orbit coupling, and no vibration or temperature. Neighbours are listed out to 2.87 Å, or to 1.22 times the nearest one's distance if that is more. The clean fault's and the perfect crystal's values are from smaller cells, with their own meshes and cutoffs. VASP's warning BRMIX is harmless where it comes from starting a charged cell with neutral atoms' densities.", "known_errors": "No segregation energy has been checked against a measurement. Wider or longer cells moved ten guests' energies by 0.003 eV (3%) on average, and at most by 0.019. A search with about three times the starts, and harder shakes, changed one of 32 cases drawn at random by over 0.01 eV: an interstitial H, by 0.08. None of those guests had a lone pair. Any checks and tests that are quoted were made in another program, our DFT code, on like cells. On 33 cases in semiconductors, the two programs' segregation energies differed on average by 0.005 eV (2%) in r²SCAN and 0.004 (2%) in HSE06, and at most by 0.04 of 1.5 eV.", "segregation_energy_on_the_lowest_site_found_in_the_fault's_own_layers_eV": {"r2SCAN": -0.133, "HSE06": -0.118, "PBEsol": -0.14}, "agreement": "The methods agree on the sign. They span 0.022, or 17% of their mean size.", "sites": [{"height_ang": -0.01, "segregation_energy_eV": {"r2SCAN": -0.133, "HSE06": -0.118, "PBEsol": -0.14}, "r2SCAN": {"neighbours_ang": "3 Si at 2.574, 3 Si at 2.579, 3 Si at 2.976, 3 Si at 2.986", "bader_charge_e": 0.9, "gap_on_a_mesh_that_misses_the_band_edges_eV": 0.79}}, {"height_ang": 2.76, "segregation_energy_eV": {"r2SCAN": -0.014}, "r2SCAN": {"neighbours_ang": "2 Si at 2.433, 1 Si at 2.439, 1 Si at 2.446, 3 Si at 2.734, 3 Si at 2.748", "bader_charge_e": 0.8, "gap_on_a_mesh_that_misses_the_band_edges_eV": 0.8}}, {"height_ang": -3.54, "segregation_energy_eV": {"r2SCAN": -0.009}, "r2SCAN": {"neighbours_ang": "1 Si at 2.427, 3 Si at 2.442, 1 Si at 2.727, 2 Si at 2.735, 2 Si at 2.745, 1 Si at 2.752", "bader_charge_e": 0.8, "gap_on_a_mesh_that_misses_the_band_edges_eV": 0.82}}, {"height_ang": -4.74, "segregation_energy_eV": {"r2SCAN": 0.679}, "r2SCAN": {"neighbours_ang": "5 Si at 2.359, 1 Si at 2.362", "bader_charge_e": 0.8, "gap_on_a_mesh_that_misses_the_band_edges_eV": 0.81}}, {"height_ang": 9.04, "role": "the reference", "stands_at_eV": 0.0, "r2SCAN": {"neighbours_ang": "1 Si at 2.431, 3 Si at 2.440, 1 Si at 2.733, 2 Si at 2.739, 2 Si at 2.744, 1 Si at 2.749", "bader_charge_e": 0.8, "gap_on_a_mesh_that_misses_the_band_edges_eV": 0.84}}], "clean_fault_r2SCAN": {"energy_mJ_per_m2": 19.0, "expansion_along_the_normal_ang": 0.017, "volume_for_each_site_ang3": 20.14}, "perfect_crystal_r2SCAN": {"space_group": "Fd-3m (227)", "unstrained_cell_to_which_the_indices_refer": {"a_ang": 5.44, "b_ang": 5.44, "c_ang": 5.44, "alpha": 90.0, "beta": 90.0, "gamma": 90.0}, "bulk_modulus_at_fixed_shape_and_sites_GPa": 98, "unstrained_gap_on_its_own_denser_mesh_eV": 0.78}, "structures_r2SCAN": {"about": "The atoms are those nearest the guest, in Å from it, with z along the fault's normal.", "cell_ang": [[11.54, -6.663, 0.0], [0.0, 13.325, 0.0], [0.0, 0.0, 37.723]], "at_a_height_of_-0.01_ang": ["Li 0.000 0.000 0.000", "Si -0.002 2.276 -1.201", "Si 1.970 -1.139 -1.201", "Si -1.973 -1.139 -1.201", "Si 1.968 -1.139 1.214", "Si -0.002 2.275 1.214", "Si -1.972 -1.138 1.214", "Si 1.928 1.113 -1.973", "Si -0.001 -2.229 -1.973", "Si -1.931 1.113 -1.973", "Si 1.927 1.113 1.987", "Si -0.002 -2.228 1.987", "Si -1.932 1.114 1.987"], "at_the_reference": ["Li 0.000 0.000 0.000", "Si -1.984 1.145 -0.814", "Si 0.009 -0.005 2.440", "Si 1.996 1.143 -0.813", "Si 0.008 -2.301 -0.813", "Si -1.930 1.114 1.582", "Si 0.007 2.231 -1.587", "Si -1.929 -1.123 -1.587", "Si 0.009 -2.242 1.582", "Si 1.946 1.113 1.582", "Si 1.944 -1.123 -1.586"]}, "run_times": ["r²SCAN relaxation of the perfect crystal, in VASP (2 atoms): 40 s on 16 vCPUs (AMD EPYC).", "r²SCAN relaxation of a fault, with single points of it and of the perfect crystal, in VASP (24 atoms): 175 s on 32 vCPUs (Intel Xeon).", "a search of a guest's sites and forms on the learned potential PET-MAD (288 atoms): 178 s on 16 vCPUs (AMD EPYC).", "r²SCAN runs of the wide cell without a guest, in VASP, 2 runs (288 atoms): 1,904 to 2,987 s each on 32 vCPUs (AMD EPYC).", "r²SCAN relaxation and single point of a guest at one site, in VASP, 12 runs (289 atoms): 5,497 to 25,252 s each on 32 vCPUs (AMD EPYC, Intel Xeon).", "HSE06 single points on r²SCAN's structures, in VASP, 2 runs (289 atoms): 4,130 to 10,324 s each on 32 vCPUs (AMD EPYC, Intel Xeon).", "PBEsol search for the perfect crystal's volume, in VASP (2 atoms): 10 s on 16 vCPUs (Intel Xeon).", "PBEsol single points on r²SCAN's structures, in VASP, 2 runs (289 atoms): 1,070 to 1,409 s each on 32 vCPUs (AMD EPYC)."]}